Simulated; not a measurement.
{"material": "amorphous Si₈₁Sr₁₃Ta₆ oxide", "family": "silicate, aluminate and oxynitride glasses", "design": {"Al": 0, "Mg": 0, "Sr": 13, "La": 0, "Y": 0, "Sc": 0, "Ta": 6, "Ti": 0, "nitrogen": 0}, "nominal_atomic_percent": {"Si": 27.93, "Sr": 4.48, "Ta": 2.07, "O": 65.52}, "method": "One small cell of this glass, which a learned potential quenched from the melt. r²SCAN in the DFT code relaxed the atoms without spin, in a cell whose volume the potential had set, and HSE06 was run on the result. A gap lies between a cell's highest filled and lowest empty levels at Γ, so tail and defect states count. The formation energy is from the elements' crystals and O₂ and N₂ molecules, with no correction. The quench is many orders of magnitude faster than any real melt's, and the glass has no hydrogen or pores, so a deposited film may be denser or lighter. This composition may crystallise or unmix when it is really melted.", "check_against_measurements": "None of these values has been checked against measurements.", "atoms_in_the_cell": {"O": 53, "Si": 22, "Sr": 4, "Ta": 2}, "shows_crystalline_order": false, "formation_energy_ev_per_atom": -2.985, "r2scan_gap_ev": 3.876, "hse06_gap_ev": 5.1, "relaxation": {"converged": true, "steps": 12, "energy_change_ev": -0.161, "largest_force_left_ev_per_angstrom": 0.03}, "structure_from_the_learned_potential": {"cubic_cell_side_angstrom": 10.725, "positions_angstrom": {"O": [[9.333, 0.68, 5.89], [2.589, 1.068, 3.996], [4.271, 3.119, 4.173], [2.724, 6.891, 5.836], [3.317, 5.728, 8.108], [9.696, 0.756, 3.277], [2.023, 10.075, 9.558], [7.346, 7.507, 3.92], [3.602, 3.045, 7.443], [5.984, 4.706, 2.842], [0.499, 0.374, 0.815], [1.254, 4.242, 7.758], [5.452, 7.46, 9.789], [4.648, 1.204, 5.755], [3.673, 0.429, 7.914], [9.416, 6.613, 5.277], [7.775, 7.131, 7.774], [3.594, 3.818, 1.809], [8.258, 3.987, 1.5], [0.684, 2.286, 6.061], [1.117, 8.296, 0.962], [5.976, 1.87, 7.973], [7.078, 9.259, 10.661], [3.759, 5.608, 3.849], [9.966, 5.863, 0.456], [5.231, 6.87, 6.64], [9.795, 4.325, 6.348], [8.473, 4.481, 4.009], [7.321, 0.029, 4.134], [4.957, 8.573, 1.494], [6.061, 5.25, 8.547], [2.007, 5.655, 0.858], [2.806, 3.816, 9.875], [7.137, 0.608, 1.462], [9.371, 9.142, 4.565], [10.305, 8.705, 9.209], [4.689, 5.29, 0.128], [4.509, 9.802, 9.988], [9.219, 9.691, 1.517], [7.099, 2.447, 3.296], [8.899, 0.387, 10.08], [8.866, 4.208, 9.555], [3.397, 8.438, 7.898], [7.295, 5.911, 0.11], [3.172, 9.28, 4.182], [1.116, 10.431, 5.744], [1.426, 6.58, 3.419], [1.528, 4.62, 5.158], [5.035, 0.819, 3.104], [7.254, 5.107, 6.201], [9.739, 7.238, 2.732], [0.031, 0.674, 8.057], [0.962, 9.975, 3.084]], "Si": [[8.69, 5.175, 5.435], [5.539, 8.753, 0.023], [2.305, 5.936, 4.582], [1.978, 10.293, 4.356], [7.444, 3.952, 2.887], [8.907, 10.671, 4.487], [6.619, 6.182, 7.294], [4.426, 4.301, 3.118], [3.422, 9.832, 8.763], [3.675, 7.005, 7.164], [3.224, 4.687, 0.467], [2.819, 4.176, 8.291], [0.162, 0.809, 6.443], [5.898, 5.933, 10.016], [4.555, 1.675, 7.329], [10.474, 10.55, 2.159], [4.116, 1.529, 4.29], [0.654, 3.866, 6.288], [8.62, 4.936, 0.227], [8.068, 10.358, 0.541], [6.658, 0.952, 2.964], [8.903, 7.647, 4.059]], "Sr": [[8.193, 2.267, 8.322], [5.107, 7.879, 3.847], [9.861, 6.438, 8.524], [2.895, 9.907, 1.417]], "Ta": [[0.084, 10.338, 9.684], [0.555, 6.76, 1.67]]}}, "structure_relaxed_by_dft": {"cubic_cell_side_angstrom": 10.725, "positions_angstrom": {"O": [[9.359, 0.704, 5.873], [2.612, 1.034, 3.972], [4.28, 3.097, 4.15], [2.75, 6.861, 5.824], [3.323, 5.716, 8.105], [9.733, 0.755, 3.272], [1.973, 9.992, 9.519], [7.364, 7.494, 3.976], [3.591, 3.033, 7.453], [5.985, 4.701, 2.824], [0.516, 0.365, 0.816], [1.253, 4.247, 7.74], [5.506, 7.499, 9.744], [4.646, 1.205, 5.77], [3.574, 0.413, 7.88], [9.427, 6.614, 5.34], [7.77, 7.126, 7.799], [3.623, 3.8, 1.772], [8.256, 3.97, 1.495], [0.742, 2.281, 6.039], [1.04, 8.245, 0.966], [5.91, 1.794, 8.049], [7.073, 9.35, 10.608], [3.766, 5.577, 3.826], [9.911, 5.894, 0.474], [5.257, 6.841, 6.653], [9.807, 4.293, 6.32], [8.468, 4.546, 3.996], [7.363, 0.028, 4.132], [4.988, 8.618, 1.455], [6.054, 5.236, 8.579], [1.981, 5.628, 0.885], [2.802, 3.824, 9.872], [7.151, 0.642, 1.48], [9.393, 9.145, 4.591], [10.206, 8.798, 9.284], [4.634, 5.386, 0.128], [4.479, 9.803, 9.946], [9.215, 9.708, 1.511], [7.116, 2.465, 3.343], [8.914, 0.465, 10.111], [8.831, 4.232, 9.554], [3.407, 8.411, 7.865], [7.252, 5.905, 0.152], [3.175, 9.235, 4.153], [1.134, 10.429, 5.714], [1.462, 6.61, 3.42], [1.53, 4.617, 5.128], [5.08, 0.793, 3.146], [7.284, 5.077, 6.252], [9.761, 7.246, 2.798], [0.044, 0.702, 8.029], [0.967, 9.937, 3.063]], "Si": [[8.694, 5.176, 5.455], [5.553, 8.793, 10.703], [2.323, 5.927, 4.559], [1.996, 10.258, 4.323], [7.451, 3.968, 2.89], [8.944, 10.676, 4.477], [6.634, 6.158, 7.331], [4.434, 4.276, 3.094], [3.388, 9.802, 8.73], [3.705, 6.977, 7.147], [3.213, 4.699, 0.465], [2.815, 4.172, 8.287], [0.186, 0.815, 6.411], [5.885, 5.962, 10.023], [4.519, 1.646, 7.348], [10.484, 10.544, 2.151], [4.13, 1.505, 4.292], [0.666, 3.867, 6.267], [8.583, 4.948, 0.228], [8.077, 10.4, 0.549], [6.691, 0.967, 2.989], [8.913, 7.642, 4.12]], "Sr": [[8.112, 2.279, 8.387], [5.142, 7.867, 3.789], [9.838, 6.488, 8.562], [2.887, 9.851, 1.369]], "Ta": [[0.065, 10.402, 9.672], [0.516, 6.719, 1.698]]}}, "run_times": ["a learned potential's quench at 7 K/ps in LAMMPS, 4 melts to a run, 4 runs (400 atoms): 3,422 to 3,495 s each on 4 vCPUs (AMD EPYC).", "a learned potential's quench of 6 small cells in LAMMPS (79 atoms): 175 s on 4 vCPUs (AMD EPYC).", "r²SCAN relaxation, 6 runs (79 to 81 atoms): 57 to 227 s each on 16 vCPUs (AMD EPYC, Intel Xeon).", "r²SCAN single point, 6 runs (79 to 81 atoms): 7 to 16 s each on 16 vCPUs (AMD EPYC, Intel Xeon).", "HSE06 single point, 6 runs (79 to 81 atoms): 13 to 47 s each on 16 vCPUs (AMD EPYC, Intel Xeon)."]}